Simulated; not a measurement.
{"property": "local vibrational modes of a defect", "host": "orthorhombic Si₂N₂O", "formula": "Si2N2O", "defect": "N on a site of O", "symbol": "N_O", "charge": "+1", "space_group_of_the_host": "Cmc2_1", "series": ["Local modes of an atom on a site of O in orthorhombic Si₂N₂O", "Local modes of N_O in orthorhombic Si₂N₂O, by charge", "Local modes of N_O(+1) across hosts"], "method": "Every value is calculated by DFT, and not measured, in the plane-wave PAW program VASP 6.6.1, and is in the meta-GGA r²SCAN unless it's under another method's name. The cell has 80 sites, on the lattice of r²SCAN in our DFT code, with one mean-value k-point, a cutoff of 500 eV and the PAW files N_GW_new, O_GW_new and Si. Its charge has a uniform background, and its forces no correction for that. Each run began with a rough one in PBEsol, from neutral atoms, whose mismatch in charge can set off a BRMIX warning there. The form and spin that it starts from were the lowest at this charge in HSE06, in a search of many sites, shapes and spins in our DFT code, on an earlier build, in which this charge is stable for some Fermi levels. That leaves out states whose carrier spreads into the host's bands. Such a search misses a lower form in about 4% of cases. r²SCAN relaxed that start, and moved the light atom (N#1) by ±0.02 Å along three axes. The other force constants began as the perfect supercell's in r²SCAN, with guessed springs for new bonds. Those that a local mode needs were then calculated, by further moves along it, until at least 95% of it lay along calculated moves. That analysis is by our own code. To compare methods, the screened hybrid HSE06 and the GGAs PBEsol and RPBE were each set to relax the defect in that cell, and to move one light atom there along its stiffest axis. All keep that one lattice. Each method's own would change its values. There is no dispersion term, spin–orbit coupling, temperature or zero-point expansion of the lattice.", "lab_check": "For modes of heavier atoms, r²SCAN passed a check against 45 measured lines in semiconductors, with none in an oxide. It found no mode for one. Its harmonic values of the rest were 2.0% off on average and 9% at worst, and its changes between defects in one host were 8% off, with the right sign in 269 of the 270 that were over 3%. HSE06 was about 2% off, and PBEsol and RPBE 3 to 4% too low. Over both H and heavier atoms, 45 isotope shifts were 4.6% off. Most of the measured lines were read in abstracts, reviews and tables, and no mode in a gap of the host's bands was among them.", "known_error": "In 95 defects in oxides, nitrides and other crystals with wide gaps, a cell of about twice this size changed local modes by 0.5% on average and 2.6% at most, but for one that relaxed otherwise. A 2×2×2 k-mesh changed those of about 120 defects by 0.2% on average and 3% at most. Harder PAW files at 950 eV changed 115 defects' modes by 0.5% on average and 7% at most. Moving every atom changed three defects' by at most 0.2%. A mode near a band's edge can count as local in one cell and not in another, and one can be missed if it's weakly localised, above all in a gap, or if it lies mostly on a displaced neighbour. Under 1,000 cm⁻¹ HSE06's values, which come from its forces, are now and then rough. ", "definitions": "A local mode here lies outside the perfect crystal's phonon bands (over 1% above their top, or in a gap and 2.5% clear of them), and has at least 30% of its kinetic energy on the light atoms and their neighbours. The defect's other atoms may have modes of their own, which are given apart, and only where they were calculated and lie over 2% above the bands. The point group is that of the atoms within about 3 Å of the defect, to 0.05 Å. Modes that it makes degenerate are given as one, at their mean, since the cell's shape and its k-points can split them, and can lower the point group too. Wavenumbers are harmonic unless they're called anharmonic, and are for each element's commonest isotope. Whether a mode shows in infrared absorption or Raman scattering isn't calculated. A light atom's force constants and own wavenumbers are with every other atom held, along its three principal axes, and aren't lines of a spectrum. Its quartiles are those of the wavenumbers among which its kinetic energy along that axis is shared once all atoms move. Inside the host's bands these are rough, since they rest mostly on the perfect crystal's force constants, and are no sharp lines. A small v is a vacancy.", "notes": ["In the search this charge was not stable in r²SCAN, so it may not occur in equilibrium."], "structure_in_r²SCAN": {"shape": "One N lies on a 2-fold site of O, with 2 Si at 1.73 Å.", "point_group": "Cs", "atoms_Å": {"N#1": "0.000 0.000 0.000", "Si#2": "1.698 0.259 -0.186", "Si#3": "-1.698 0.260 -0.184"}, "largest_force_left_eV/Å": 0.006}, "electrons_in_r²SCAN": {"net_spin_μB": 2, "moments_in_the_atoms'_spheres_μB": {"N#1": 0.94}, "least_gap_within_one_spin_at_the_k_point_eV": 0.5, "energies_of_other_net_spins_above_it_unrelaxed_eV": {"0 μB, with every electron paired (opposed spins weren't tried, and may lie lower)": 0.75, "4 μB": 6.27}}, "top_of_the_host's_phonon_bands_in_r²SCAN": "1209 cm⁻¹, from the force constants of a perfect cell of 160 sites. Those lack the long-range field of the longest longitudinal optical waves, which may lie higher, or in a gap. Without that field a gap among the optical bands can also close, and a mode in it then isn't listed.", "local_modes": "In r²SCAN none was found about N#1, whose motion is shared among the host's own modes, or only weakly localised.", "light_atoms_in_r²SCAN": [{"atom": "N#1", "neighbours_Å": {"Si#2": 1.728, "Si#3": 1.728}, "angle_between_them_°": 159, "principal_axes": [{"axis": "-1.00 0.00 0.00", "force_constant_eV/Å²": 43.9, "own_wavenumber_cm⁻¹": 923, "quartiles_cm⁻¹": [1010, 1010, 1010]}, {"axis": "0.00 0.95 -0.31", "force_constant_eV/Å²": 6.03, "own_wavenumber_cm⁻¹": 342, "quartiles_cm⁻¹": [270, 320, 380]}, {"axis": "0.00 -0.31 -0.95", "force_constant_eV/Å²": 4.73, "own_wavenumber_cm⁻¹": 303, "quartiles_cm⁻¹": [230, 260, 320]}]}], "own_wavenumber_of_N#1_along_its_stiffest_axis": {"by_method_cm⁻¹": {"r²SCAN": 923, "HSE06": 828, "PBEsol": 981, "RPBE": 953}, "methods'_range_as_%_of_their_mean": 16.6}, "bonds_by_method_Å": {"mean from N#1 to Si#2 and Si#3": {"r²SCAN": 1.728, "HSE06": 1.773, "PBEsol": 1.701, "RPBE": 1.712}}, "host_crystal": {"primitive_cell_Å": ["0.0000 0.0000 4.8559", "4.4423 2.7505 0.0000", "-4.4423 2.7505 0.0000"], "supercell_matrices": {"80 sites": [[0, 2, 0], [1, -1, -2], [-2, 1, 0]]}}, "run_times": ["r²SCAN relaxation, force constants and local modes, in VASP, in the small cell (80 atoms): 1,195 s on 16 vCPUs (AMD EPYC).", "HSE06 relaxation and displacements, in VASP, in the small cell (80 atoms): 1,578 s on 32 vCPUs (AMD EPYC).", "PBEsol relaxation and displacements, in VASP, in the small cell (80 atoms): 347 s on 16 vCPUs (AMD EPYC).", "RPBE relaxation and displacements, in VASP, in the small cell (80 atoms): 523 s on 16 vCPUs (Intel Xeon).", "r²SCAN single point at another spin, in VASP, in the small cell, 2 runs (80 atoms): 96 to 120 s each on 16 vCPUs (AMD EPYC, Intel Xeon)."]}